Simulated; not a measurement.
{"formula": "Dy2SiAt2", "space_group": "R-3m", "property": "band gap", "method": {"name": "HSE06, without phonons or spin–orbit coupling", "program": "our DFT code", "known_error": "We have no test on a narrow gap among heavy atoms with 4f electrons in the core, and in our tests on 56 compounds of Tl, Pb or Bi, HSE06 without spin–orbit coupling missed the measured gap by 0.5 eV on average, and was usually too wide."}, "notes": ["Real 4f levels can lie within the gap, and absorb light below it.", "The gap with spin–orbit coupling isn't calculated, since our PAW files with 4f electrons in the core are only scalar-relativistic.", "Coordinates of k are in the reciprocal axes of the conventional cell.", "The remaining notes are on the crystal's structure and ground state.", "Nearly all the compounds of At from which the hull is built are copies of like elements' compounds, so a missing competing phase is likelier than usual.", "Dy is calculated as trivalent, with its 4f electrons held in the core, so their moment and levels are left out. Its PAW file is pslibrary's, regenerated with an added f projector that was set by agreement with VASP.", "Spin–orbit coupling, left out unless a result names it, is strong in At. In our r²SCAN tests it raised four astatides' formation energies by 0.2 eV per At atom, lowered KAtF₄'s by as much, and narrowed the astatides' gaps by up to 0.9 eV."], "caution": "Some of these results are doubtful; see the notes after them.", "values": {"band_gap_eV": 0.36, "gap_type": "indirect", "valence_top_at": "Γ", "conduction_bottom_at": "zone-boundary point k = (0.5, 0, 0.5)", "least_direct_gap_eV": 0.83, "least_direct_gap_at": "zone-boundary point k = (0.5, 0, 0.5)", "band_gap_with_spin_orbit_eV": null}, "structure": {"cell": {"a": 4.228, "c": 32.325}, "sites": [["Dy", "6c", 0, 0, 0.3807], ["Si", "3a", 0, 0, 0], ["At", "6c", 0, 0, 0.2208]], "relaxed_in": "r²SCAN+rVV10", "starting_structure": "a guess, made by putting other elements into another crystal's structure, with its cell estimated from like compounds, by learned potentials and a fit to DFT's volumes"}, "ground_state": {"method": "r²SCAN+rVV10", "program": "our DFT code", "energy_above_hull_meV_per_atom": 0, "band_gap_eV": 0.16, "magnetic_order_without_4f_moments": "none"}, "notes_on_the_results": {"notes": ["Spin–orbit coupling, which is left out, may narrow this gap, or close or invert one so narrow.", "The remaining notes are on the crystal's structure and ground state.", "A further run in VASP shows that spin–orbit coupling may open, close or invert a gap in the ground state."]}, "run_times": {"this_property": ["Our DFT code, HSE06 single point with band energies, 2 runs (5 atoms, 100 k-points): 11 min (bands at 2 k-points) and 42 min (bands at 6 k-points) on 16 vCPUs (Intel Xeon)."]}}